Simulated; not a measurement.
{"property": "nucleation of a metal on a surface: a small cluster, flat against heaped", "metal": "Au", "atoms": 4, "substrate": "W(110)", "series": ["Au clusters on W(110), by the number of atoms", "Clusters of 4 atoms on W(110), by the metal", "Clusters of 4 Au atoms, by the substrate"], "slab": "The slab was cut from the bulk crystal, and its lowest 48 atoms are held. Its cell has 96 atoms.", "method": "Plane-wave PAW DFT, with a dipole correction, a 3×3 k-mesh and 0.15 eV of Gaussian smearing, from which the energies are extrapolated to none. r²SCAN+rVV10 (cutoff 450 eV) chose the structures. RPBE (420 eV) and PBEsol (420 eV) relaxed those again wherever they give a value, with no wider search. Each of these has its own lattice constant. In the DFT code each final energy had a search for lower electronic states with collinear spins, which doesn't try every magnetic order. There is no spin–orbit, zero-point or thermal term, and no vibrations were calculated. The free atom is in each method's lowest state, which needn't be the real atom's.", "search": "The learned potentials PET-MAD-S v1.6.0 and PET-OMat-S v1.0.0 (with D3) relaxed 200 random, grown and altered starts, and any that split or came within 4.3 Å of its periodic image was dropped. r²SCAN+rVV10 at 450 eV on a 2×2 k-mesh shifted off Γ began to relax 12 of their low structures, and went on with 5, of which 3 had the full settings. A potential also chose some of the relaxations' steps, but every structure here ends on DFT's own forces (at most 0.06 eV/Å, or 0.08 in the other relaxed methods).", "definitions": "A cluster is heaped if an atom sits on top of others, or stands over 1.2 Å above one and clearly further from the slab, so an upright one counts. Any other is called flat, and can be tilted, puckered or even three-dimensional. Either may be a saddle. One under which a bond of the slab has parted counts apart, as reacted. Reactions, alloying and defects weren't searched for. But for their difference, the energies are of the lower of flat and heaped, and a positive binding is a gain.", "known_errors": "This method missed our own marks against measurements. In r²SCAN+rVV10, dimers' binding on metals had a median error of 47% (0.09 eV; always guessing the measured median gives 34%), too strong in 6 of 14, with the right sign in 10 of 11 changes over 0.1 eV. Lone atoms' binding, nearly all on metals, had a median error of 26% (0.53 eV; always guessing the measured median gives 15%), too strong in 21 of 26, with the right sign in 48 of 62 changes over 0.1 eV. Whether the flat cluster of six is the lower gave the observed wetting in 50 of 59 pairs, and wrongly said 'wets' in 9 and 'does not wet' in 0, while guessing that metals alone are wetted gets 50. No nitride, silica or passivated face was among these. A search of twice the effort from another seed, on 25 random pairs of this sort, ended over 0.1 eV lower for 8 of 129 structures and as much higher for 1 (by at most 1.2 eV, or 11% of that one's binding against free atoms). It found 6 forms that the first hadn't, and missed 3. With a denser mesh (and a metal one layer thicker) or a wider sheet, the binding per atom of 12 clusters of four against free atoms moved by at most 0.09 eV (2%). Heaped less flat moved by at most 0.11 eV (10% of its mean size), but for one case whose new search missed the lowest heap, by 2.0 eV.", "doubts": ["Some of these results are doubtful; see the notes after them."], "energies_eV": {"heaped less flat, for the whole cluster (positive if flat is lower)": {"r²SCAN+rVV10": 0.81, "RPBE": 0.65, "PBEsol": 0.74}, "binding per atom, against lone adatoms": {"r²SCAN+rVV10": 0.04, "RPBE": -0.04, "PBEsol": 0.05}, "binding of the last atom, against a lone adatom": {"r²SCAN+rVV10": 0.09, "RPBE": 0.04, "PBEsol": 0.05}, "energy per atom over the bulk metal": {"r²SCAN+rVV10": -0.43, "RPBE": -0.69, "PBEsol": -0.44}, "binding per atom, against free atoms": {"r²SCAN+rVV10": 4.25, "RPBE": 3.15, "PBEsol": 4.17}, "binding against two clusters, of 2 and 2 atoms": {"r²SCAN+rVV10": 0.07, "RPBE": -0.09, "PBEsol": 0.06}}, "agreement_on_the_sign": {"heaped less flat, for the whole cluster (positive if flat is lower)": "all 3 methods agree", "binding per atom, against lone adatoms": "too close to tell, as a value is within 0.04 eV of zero"}, "structures_in_r²SCAN+rVV10": {"surface_cell_ang": [[10.95, -7.74], [7.3, 10.33]], "flat": {"shape": "planar", "raised_atoms": 0, "distances_between_neighbours_ang": [3.04, 3.04, 3.24, 3.25], "each_atom's_nearest_in_the_slab_ang": ["W 2.69, W 2.71, W 2.78", "W 2.69, W 2.71, W 2.78", "W 2.69, W 2.71, W 2.78", "W 2.69, W 2.71, W 2.78"], "heights_over_the_clean_slab's_highest_atom_but_H_ang": [2.15, 2.15, 2.15, 2.15], "largest_move_of_a_slab_atom_but_H_ang": 0.05, "bader_charge_e": -2.02, "atoms'_Hirshfeld_moments_muB": [0.0, 0.0, 0.0, 0.0], "moment_of_the_cell_muB": 0.0, "work_function_eV": 4.58, "binding_within_the_cluster_lifted_off_and_frozen_eV": 3.89, "binding_of_that_frozen_cluster_to_the_slab_eV": 13.11, "distance_to_its_periodic_image_ang": 9.6, "atoms_from_its_middle_ang": ["Au -0.45 2.18 0.00", "Au -2.20 -0.30 0.00", "Au 0.45 -2.18 0.00", "Au 2.20 0.30 0.00"], "nearest_slab_atoms_ang": ["W 0.94 1.33 -2.15", "W -0.94 -1.33 -2.15", "W 1.87 -1.32 -2.14", "W -1.87 1.32 -2.14", "W -3.68 -1.31 -2.13", "W 0.00 -3.91 -2.13", "W 3.68 1.31 -2.13", "W 0.01 3.91 -2.13"]}, "heaped": {"shape": "three-dimensional", "raised_atoms": 1, "distances_between_neighbours_ang": [2.7, 2.7, 2.7, 3.12, 3.35, 3.35], "each_atom's_nearest_in_the_slab_ang": ["W 2.70, W 2.70, W 2.78", "W 4.16", "W 2.69, W 2.71, W 2.83", "W 2.69, W 2.71, W 2.82"], "heights_over_the_clean_slab's_highest_atom_but_H_ang": [2.14, 4.06, 2.13, 2.13], "largest_move_of_a_slab_atom_but_H_ang": 0.07, "bader_charge_e": -1.66, "atoms'_Hirshfeld_moments_muB": [0.0, 0.0, 0.0, 0.0], "moment_of_the_cell_muB": 0.0, "work_function_eV": 4.8, "binding_within_the_cluster_lifted_off_and_frozen_eV": 5.18, "binding_of_that_frozen_cluster_to_the_slab_eV": 11.01, "distance_to_its_periodic_image_ang": 9.5, "atoms_from_its_middle_ang": ["Au -1.60 1.13 -0.48", "Au -0.05 0.04 1.44", "Au -0.08 -1.86 -0.48", "Au 1.73 0.69 -0.48"], "nearest_slab_atoms_ang": ["W 0.54 -0.38 -2.65", "W -0.34 2.25 -2.59", "W -2.23 -0.43 -2.59", "W -1.31 -3.01 -2.60", "W 2.40 2.24 -2.60", "W -3.11 2.20 -2.55", "W 3.30 -0.37 -2.57", "W 1.45 -2.99 -2.57"]}}, "lone_adatom": {"binding_against_the_free_atom_eV": {"r²SCAN+rVV10": 4.21, "RPBE": 3.18, "PBEsol": 4.12}, "in_r²SCAN+rVV10": {"each_atom's_nearest_in_the_slab_ang": ["W 2.68, W 2.68, W 2.78"], "heights_over_the_clean_slab's_highest_atom_but_H_ang": [2.1], "largest_move_of_a_slab_atom_but_H_ang": 0.05, "bader_charge_e": -0.54, "atoms'_Hirshfeld_moments_muB": [0.0], "moment_of_the_cell_muB": 0.0, "work_function_eV": 4.82}}, "free_atom's_unpaired_electrons": {"r²SCAN+rVV10": 1.0, "RPBE": 1.0, "PBEsol": 1.0}, "bulk_metal_cohesive_energy_eV": {"r²SCAN+rVV10": 3.82, "RPBE": 2.46, "PBEsol": 3.73}, "clean_slab_in_r²SCAN+rVV10": {"work_function_eV": 4.98}, "other_runs": "Those of the lone adatom, the clean slab and the other references are in this pair's record of two atoms, and each smaller cluster's in its own.", "notes_on_the_results": {"doubts": ["With 4 Au a learned potential gave a lower structure that came too near its periodic image, such as an endless chain, so a larger cell may hold a lower and longer shape."]}, "run_times": ["search for a cluster's structures on the learned potential PET-MAD-S v1.6.0 (100 atoms): 296 s on 8 vCPUs (AMD EPYC).", "search for a cluster's structures on the learned potential PET-OMat-S v1.0.0 (100 atoms): 250 s on 8 vCPUs (AMD EPYC).", "r²SCAN+rVV10 points of a first look at a cluster (first steps chosen on PET-MAD-S v1.6.0, corrected to them), in the DFT code, 4 runs (100 atoms): 238 to 283 s each on 8 vCPUs (AMD EPYC).", "r²SCAN+rVV10 points of a first look at a cluster (first steps chosen on PET-OMat-S v1.0.0, corrected to them), in the DFT code, 8 runs (100 atoms): 234 to 381 s each on 8 vCPUs (AMD EPYC).", "r²SCAN+rVV10 points that relax a cluster, with the search for lower states (first steps chosen on PET-MAD-S v1.6.0, corrected to them), in the DFT code (100 atoms): 731 s on 32 vCPUs (AMD EPYC).", "r²SCAN+rVV10 points that relax a cluster, with the search for lower states (first steps chosen on PET-OMat-S v1.0.0, corrected to them), in the DFT code, 2 runs (100 atoms): 630 to 652 s each on 32 vCPUs (AMD EPYC).", "RPBE points that relax a cluster, with the search for lower states (first steps chosen on PET-OMat-S v1.0.0, corrected to them), in the DFT code, 2 runs (100 atoms): 297 to 308 s each on 32 vCPUs (AMD EPYC).", "PBEsol points that relax a cluster, with the search for lower states (first steps chosen on PET-OMat-S v1.0.0, corrected to them), in the DFT code, 2 runs (100 atoms): 206 to 227 s each on 32 vCPUs (AMD EPYC).", "r²SCAN+rVV10 single points of a cluster lifted off its slab, with the search for lower states, in the DFT code, 2 runs (4 atoms): 81 to 105 s each on 8 vCPUs (AMD EPYC)."]}